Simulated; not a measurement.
{"formula": "SrPd4As6", "space_group": "C2/c", "property": "plasma frequency and Fermi velocity", "method": {"name": "r²SCAN", "program": "The DFT code and BoltzTraP2 26.3.1", "known_error": "In our tests on 28 metals, its plasma frequencies missed the measured ones by 13% in the median and were mostly too high, most of all in the magnets Fe and FeSn, at 1.7 and 2.6 times the measured."}, "notes": ["BoltzTraP2 interpolated the bands from 2566 irreducible k-points. The sums over the Fermi surface are at 300 K, without spin–orbit coupling. The plasma frequency is Drude's, unscreened. All electrons are taken to have one mean free path λ, which isn't calculated. Correlations that make electrons heavier are left out."], "caution": "Some of these results are doubtful; see the notes after them.", "values": {"plasma_frequency_eV": 0.51, "rms_fermi_velocity_1e5_m_per_s": 2.73, "resistivity_times_mean_free_path_1e-16_ohm_m2": 557, "lowest_plasma_frequency_eV": 0.39, "highest_plasma_frequency_eV": 0.67, "resistivity_times_mean_free_path_along_best_axis_1e-16_ohm_m2": 378, "resistivity_times_mean_free_path_along_worst_axis_1e-16_ohm_m2": 780}, "structure": {"cell": {"a": 8.664, "b": 8.393, "c": 11.989, "beta": 90.9}, "sites": [["Sr", "4e", 0, 0.1225, 0.25], ["Pd", "4a", 0, 0, 0], ["Pd", "4b", 0, 0.5, 0], ["Pd", "8f", 0.2055, 0.2012, 0.7506], ["As", "8f", 0.1171, 0.4766, 0.6923], ["As", "8f", 0.1299, 0.2457, 0.9474], ["As", "8f", 0.2494, 0.3725, 0.4447]], "relaxed_in": "r²SCAN", "starting_structure": "a guess, made by putting other elements into another crystal's structure, and relaxing or resizing it with learned potentials"}, "ground_state": {"method": "r²SCAN", "program": "dft", "energy_above_hull_meV_per_atom": 0, "magnetic_order": "none"}, "notes_on_the_results": {"notes": ["The plasma frequency is 0.67 eV at 17° from the normal to the ab plane, 0.43 along b and 0.39 at 17° from a, with a root mean square of 0.51. On their own k-mesh, these sums have 0.027 states per eV and atom at the Fermi level.", "The resistivity times λ is 378 × 10⁻¹⁶ Ω m² at 16° from the normal to the ab plane, 688 along b and 780 at 16° from a, with a harmonic mean of 557.", "In this method it has few carriers, whose number rests on a slight overlap of the bands, so these figures are only rough.", "The remaining notes are on the crystal's structure and ground state.", "The ground state's bands, in r²SCAN, touch or overlap only slightly, and that functional can close a real gap."]}, "run_times": {"this_property": ["r²SCAN single point with band energies, 13 runs (22 atoms, 100 k-points): from 29 s (bands at 57 k-points) to 2.8 min (bands at 512 k-points) on 16 vCPUs, summing to 23 min.", "BoltzTraP2, band interpolation and Boltzmann transport, 5 runs (22 atoms, 7 bands): from 2 s (57 irreducible k-points) to 29 s (2,566 irreducible k-points) on 4 vCPUs (Intel Xeon), summing to 47 s.", "Together these used 6.2 vCPU-hours."]}}